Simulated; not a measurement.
{"material": "F-43m ZnTe(100) on Pbcn Rh₂S₃(100)", "family": "junctions of semiconductors and insulators", "design": {"substrate": "Rh2S3", "film": "ZnTe", "fit": 1}, "method": "One abrupt interface between two stoichiometric slabs in vacuum, at 0 K, with the film strained to the substrate. Each crystal was relaxed beforehand in r²SCAN+rVV10 in VASP. The learned potential PET-MAD ranked its faces and endings, and with D3 chose the arrangement, and but for a ferromagnet set the film's thinning and inner displacements and each slab's far face, which DFT holds as they are. r²SCAN+rVV10 in our DFT code (PAW, 480 eV, dipole correction) relaxed up to 6 Å on each side of the interface, and the same atoms of each slab alone, for up to three pairs of endings. The values are those of the pair with the highest work of separation less what its two cuts cost in the potential. Band edges are those of the unstrained bulk crystals in HSE06, plus any spin–orbit shift from r²SCAN in VASP, lined up by the atoms' potentials in each slab's middle, and followed to the interface along any field there.", "check_against_measurements": {"summary": "The valence offsets were compared with published measurements on 103 pairs, whatever face was measured, and the conduction offsets on 40, many of them derived from measured gaps. They were 0.91 and 0.93 eV off (root mean square). Half of the valence offsets were within 0.38 eV, but 19 missed by over 1 eV, and the worst by 3.9 eV. Sorted afterwards, those with a face that is said to be made neutral by a partly filled plane, or with a warning of a field, did no better than predicting no change, and those with a gap of over 6 eV were about 1.2 eV off. The work and the dipole are unchecked. About a fifth of the library was added after this comparison: most of its magnets, ordered alloys and semimetals, every crystal of over 24 atoms, and those with Pr, Nd or a noble gas.", "properties": {"valence offset": {"bar": "missed, with a mean error in a change of 0.92 eV, against a bar of 0.35 and 1.76 for predicting no change", "least_change_taken_as_resolved": "0.95 eV"}, "conduction offset": {"bar": "missed, with a mean error in a change of 0.70 eV, against a bar of 0.35 and 1.42 for predicting no change", "least_change_taken_as_resolved": "0.95 eV"}}}, "known_limit": "Where a line on other endings gives only their values, their warnings weren't printed. Such an ending may have a field, charge in its bands, next to no gap or rearranged atoms, as about half of those in a test of junctions did. Our DFT code often warns that a k-mesh, which is shifted off Γ, lacks the crystal's symmetry. For 107 bulk crystals with that warning, the HSE06 gaps were within 0.1 eV of VASP's. Its effect on the slabs is untested.", "warnings": ["ZnTe's bare levels, and so the dipole, are those of its partly filled plane, and may be far from a real surface's.", "Nothing tests whether the two crystals would react, or whether this interface could be grown. Other faces, endings or oxygen contents can give very different values."], "substrate": {"formula": "Rh2S3", "space_group": "Pbcn", "lattice_lengths_A": [8.486, 5.989, 6.145], "face": "(100)", "cells_in_the_ending": 1, "outer_planes_before_relaxing": "S₂, Rh₂ at 0.4 Å, S₂ at 1.3 Å, Rh₂ at 2.2 Å", "hse06_gap_eV": 1.14, "spin_orbit_coupling_included": true, "bare_ionisation_energy_eV": 5.7, "bare_electron_affinity_eV": 4.55}, "film": {"formula": "ZnTe", "space_group": "F-43m", "lattice_lengths_A": [6.085, 6.085, 6.085], "face": "(100)", "cells_in_the_ending": 2, "outer_planes_before_relaxing": "Zn, Te₂ at 1.5 Å", "hse06_gap_eV": 2.03, "spin_orbit_coupling_included": true, "bare_ionisation_energy_eV": 5.18, "bare_electron_affinity_eV": 3.14}, "fit": "2 cells of ZnTe(100) on 1 of Rh₂S₃(100), with [001] along [010], in 36.8 Å² and 84 atoms; the film is strained by +1.0% and −1.6% in the plane and +0.4% along its normal", "values": {"valence_offset_eV": 0.01, "conduction_offset_eV": 0.9, "work_of_separation_J_per_m2": 1.09, "shortest_distance_across_A": 2.43, "interface_dipole_eV": -0.51, "alignment": "between types I and II, as the two valence edges are nearly level"}, "standard_errors": {}, "definitions": {"valence_offset_eV": "The film's valence edge less the substrate's.", "conduction_offset_eV": "The film's conduction edge less the substrate's.", "work_of_separation_J_per_m2": "The energy to part the interface into two relaxed slabs, with the film still strained.", "shortest_distance_across_A": "The shortest distance between an atom of the substrate and one of the film.", "interface_dipole_eV": "How far joining raises the film's levels against the substrate's, from where a common vacuum level puts them."}, "search": ["the learned potential PET-MAD, with D3's dispersion, relaxed 32 placings of 2 pairs of endings, and has a work of separation of 1.01 J/m² for this one", "Rh₂S₃ ends, before relaxing and in one cell of its face, in S₂, Rh₂ at 0.4 Å, S₂ at 1.3 Å, Rh₂ at 2.2 Å", "ZnTe(100) is made neutral by a partly filled outer plane, and ends, before relaxing and in 2 cells of its face, in Zn, Te₂ at 1.5 Å"], "other_endings": ["in the same DFT with ZnTe ending in Te, Zn₂ at 1.5 Å, which ranks 0.40 J/m² behind: valence offset +0.38 eV, conduction offset +1.27 eV, dipole +0.85 eV and work of separation 0.92 J/m²"], "bonding": "shortest distance across 2.43 Å (Zn–S, the film's atom first); contacts within 1.17 times their covalent radii and 0.7 Å of both atoms' shortest: Zn–S 5.4 per nm² at 2.43–2.61 Å, Zn–Rh 2.7 per nm² at 2.70 Å, Te–Rh 5.4 per nm² at 2.74–2.79 Å", "structure": {"cell_A": [[5.989, 0.0, 0.0], [0.0, 6.145, 0.0], [0.0, 0.0, 56.0]], "symbols": "S S Rh Rh S S Rh Rh S S S S Rh Rh S S Rh Rh S S S S Rh Rh S S Rh Rh S S S S Rh Rh S S Rh Rh S S S S Rh Rh S S Rh Rh S S S S Rh Rh S S Rh Rh S S Zn Te Te Zn Zn Te Te Zn Zn Te Te Zn Zn Te Te Zn Zn Te Te Zn Zn Te Te Zn", "substrate_atoms": 60, "positions_from_the_learned_potential_A": [[3.63, 0.63, 7.26], [2.35, 3.71, 7.26], [4.38, 2.78, 7.78], [1.6, 5.85, 7.78], [0.33, 1.49, 8.5], [5.65, 4.56, 8.5], [1.5, 3.26, 9.47], [4.49, 0.19, 9.46], [2.37, 5.47, 9.89], [3.62, 2.39, 9.89], [0.65, 2.42, 11.49], [5.33, 5.49, 11.49], [1.48, 0.2, 11.87], [4.51, 3.27, 11.87], [2.71, 4.61, 12.78], [3.28, 1.54, 12.78], [4.5, 5.94, 13.69], [1.49, 2.87, 13.69], [5.34, 3.73, 14.07], [0.65, 0.65, 14.07], [3.65, 0.65, 15.74], [2.34, 3.73, 15.74], [4.48, 2.87, 16.12], [1.51, 5.94, 16.12], [0.29, 1.54, 17.03], [5.7, 4.61, 17.03], [1.51, 3.27, 17.93], [4.48, 0.2, 17.93], [2.34, 5.49, 18.31], [3.65, 2.42, 18.31], [0.65, 2.42, 19.98], [5.34, 5.49, 19.98], [1.49, 0.2, 20.36], [4.5, 3.27, 20.36], [2.71, 4.61, 21.27], [3.28, 1.54, 21.27], [4.5, 5.94, 22.17], [1.49, 2.87, 22.17], [5.34, 3.73, 22.56], [0.65, 0.65, 22.56], [3.65, 0.65, 24.22], [2.34, 3.73, 24.22], [4.48, 2.87, 24.61], [1.51, 5.94, 24.61], [0.29, 1.54, 25.51], [5.7, 4.61, 25.51], [1.51, 3.27, 26.42], [4.48, 0.19, 26.42], [2.34, 5.49, 26.79], [3.65, 2.41, 26.79], [0.67, 2.42, 28.46], [5.34, 5.48, 28.45], [1.5, 0.19, 28.83], [4.51, 3.25, 28.83], [2.68, 4.57, 29.78], [3.31, 1.51, 29.81], [4.57, 5.86, 30.65], [1.42, 2.81, 30.67], [5.27, 3.65, 31.02], [0.72, 0.59, 31.02], [5.85, 1.75, 48.74], [4.15, 3.49, 48.7], [1.57, 0.01, 48.7], [5.86, 4.82, 47.1], [2.86, 1.74, 47.1], [4.37, 0.22, 45.56], [1.35, 3.27, 45.56], [5.86, 1.74, 44.03], [2.86, 4.82, 44.03], [4.36, 3.28, 42.5], [1.36, 0.21, 42.5], [5.86, 4.82, 40.98], [2.86, 1.74, 40.98], [4.36, 0.21, 39.45], [1.36, 3.28, 39.45], [5.86, 1.74, 37.92], [2.86, 4.82, 37.92], [4.38, 3.29, 36.42], [1.33, 0.18, 36.37], [5.74, 4.82, 34.78], [2.86, 1.78, 34.95], [4.41, 0.39, 33.34], [1.43, 3.3, 33.4], [2.32, 5.41, 32.21]], "relaxed_positions_A": [[3.63, 0.63, 7.26], [2.35, 3.71, 7.26], [4.38, 2.78, 7.78], [1.6, 5.85, 7.78], [0.33, 1.49, 8.5], [5.65, 4.56, 8.5], [1.5, 3.26, 9.47], [4.49, 0.19, 9.46], [2.37, 5.47, 9.89], [3.62, 2.39, 9.89], [0.65, 2.42, 11.49], [5.33, 5.49, 11.49], [1.48, 0.2, 11.87], [4.51, 3.27, 11.87], [2.71, 4.61, 12.78], [3.28, 1.54, 12.78], [4.5, 5.94, 13.69], [1.49, 2.87, 13.69], [5.34, 3.73, 14.07], [0.65, 0.65, 14.07], [3.65, 0.65, 15.74], [2.34, 3.73, 15.74], [4.48, 2.87, 16.12], [1.51, 5.94, 16.12], [0.29, 1.54, 17.03], [5.7, 4.61, 17.03], [1.51, 3.27, 17.93], [4.48, 0.2, 17.93], [2.34, 5.49, 18.31], [3.65, 2.42, 18.31], [0.65, 2.42, 19.98], [5.34, 5.49, 19.98], [1.49, 0.2, 20.36], [4.5, 3.27, 20.36], [2.71, 4.61, 21.27], [3.28, 1.54, 21.27], [4.5, 5.94, 22.17], [1.49, 2.87, 22.17], [5.34, 3.73, 22.56], [0.65, 0.65, 22.56], [3.65, 0.65, 24.22], [2.34, 3.73, 24.22], [4.48, 2.87, 24.61], [1.51, 5.94, 24.61], [0.29, 1.54, 25.51], [5.7, 4.61, 25.51], [1.51, 3.27, 26.42], [4.48, 0.2, 26.42], [2.34, 5.49, 26.8], [3.65, 2.41, 26.8], [0.66, 2.43, 28.46], [5.33, 5.48, 28.46], [1.49, 0.21, 28.84], [4.5, 3.27, 28.86], [2.66, 4.57, 29.79], [3.3, 1.52, 29.83], [4.58, 5.88, 30.66], [1.4, 2.82, 30.67], [5.27, 3.68, 31.05], [0.7, 0.62, 31.03], [5.86, 1.71, 48.71], [4.16, 3.45, 48.67], [1.57, -0.02, 48.67], [5.87, 4.78, 47.07], [2.87, 1.71, 47.07], [4.38, 0.18, 45.53], [1.36, 3.24, 45.53], [5.87, 1.71, 44.0], [2.87, 4.78, 44.0], [4.37, 3.25, 42.48], [1.37, 0.17, 42.48], [5.87, 4.78, 40.95], [2.87, 1.71, 40.95], [4.37, 0.17, 39.42], [1.37, 3.25, 39.42], [5.87, 1.71, 37.89], [2.87, 4.78, 37.89], [4.38, 3.25, 36.39], [1.31, 0.12, 36.34], [5.74, 4.74, 34.7], [2.84, 1.72, 34.96], [4.5, 0.45, 33.36], [1.56, 3.34, 33.35], [2.4, 5.49, 32.21]], "largest_force_eV_per_A": 0.021}, "run_times": ["structure search with the learned potential PET-MAD and D3 (84 atoms): 162 s on 16 vCPUs (AMD EPYC).", "r²SCAN+rVV10 potentials and edges of a bulk crystal in our DFT code, 2 runs (2 to 20 atoms): 4 to 7 s each on 16 vCPUs (AMD EPYC).", "HSE06 band edges of a bulk crystal in our DFT code (20 atoms): 10 s on 60 vCPUs (AMD EPYC).", "HSE06 band edges of a bulk crystal in our DFT code (2 atoms): 26 s on 16 vCPUs (Intel Xeon).", "r²SCAN+rVV10 relaxation of a slab in our DFT code, 5 runs (24 to 84 atoms): 37 to 551 s each on 16 vCPUs (AMD EPYC, Intel Xeon).", "r²SCAN+rVV10 single point of a slab in our DFT code, 5 runs (24 to 84 atoms): 22 to 96 s each on 16 vCPUs (AMD EPYC, Intel Xeon)."]}